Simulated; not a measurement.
{"material": "C2/m Ca₃V₂O₈(201) on I-42m Cu₂CdSnS₄(103)", "family": "junctions of semiconductors and insulators", "design": {"substrate": "Cu2CdSnS4", "film": "Ca3V2O8", "fit": 1}, "method": "One abrupt interface between two stoichiometric slabs in vacuum, at 0 K, with the film strained to the substrate. Indices are on the axes of each space group's standard setting. Each crystal was relaxed beforehand in r²SCAN+rVV10 in VASP. The learned potential PET-MAD ranked its faces and endings, and with D3 chose the arrangement, and but for magnetic metals and some other magnets set the film's thinning and inner displacements and each slab's far face, which DFT holds as they are. r²SCAN+rVV10 in our DFT code (PAW, 480 eV, dipole correction) relaxed up to 6 Å on each side of the interface, and the same atoms of each slab alone, for up to three pairs of endings. The values are those of the pair with the highest work of separation less the cost of its two cuts, which is the potential's less what the bare slabs gain in DFT. Band edges are those of the unstrained bulk crystals in HSE06, plus any spin–orbit shift from r²SCAN in VASP, lined up by the atoms' potentials in each slab's middle, and followed to the interface along any field there.", "check_against_measurements": {"summary": "The valence offsets were compared with published measurements on 103 pairs, whatever face was measured, and the conduction offsets on 40, many of them derived from measured gaps. They were 0.91 and 0.93 eV off (root mean square). Half of the valence offsets were within 0.38 eV, but 19 missed by over 1 eV, and the worst by 3.9 eV. Sorted afterwards, those with a face that is said to be made neutral by a partly filled plane, or with a warning of a field, did no better than predicting no change, and those with a gap of over 6 eV were about 1.2 eV off. The work and the dipole are unchecked. About a fifth of the library was added after this comparison: most of its magnets, ordered alloys and semimetals, every crystal of over 24 atoms, and those with Pr, Nd or a noble gas.", "properties": {"valence offset": {"bar": "missed, with a mean error in a change of 0.92 eV, against a bar of 0.35 and 1.76 for predicting no change", "least_change_taken_as_resolved": "0.95 eV"}, "conduction offset": {"bar": "missed, with a mean error in a change of 0.70 eV, against a bar of 0.35 and 1.42 for predicting no change", "least_change_taken_as_resolved": "0.95 eV"}}}, "known_limit": "Our DFT code often warns that a k-mesh, which is shifted off Γ, lacks the crystal's symmetry. For 107 bulk crystals with that warning, the HSE06 gaps were within 0.1 eV of VASP's. Its effect on the slabs is untested.", "warnings": ["Nothing tests how far the two crystals would react in time, or whether this interface could be grown. Other faces, endings or oxygen contents can give very different values."], "substrate": {"formula": "Cu2CdSnS4", "space_group": "I-42m", "lattice_lengths_A": [5.559, 5.559, 10.857], "face": "(103)", "cells_in_the_ending": 1, "outer_planes_before_relaxing": "S, Sn at 0.5 Å, CuS at 1.2 Å, S at 1.6 Å", "on_the_relaxed_bare_face": "each element's outermost atom lies at a depth of 0.0 Å for S, 1.1 Å for Sn, 1.8 Å for Cu and 1.9 Å for Cd", "hse06_gap_eV": 1.07, "r2scan_rvv10_gap_without_spin_orbit_coupling_eV": 0.29, "spin_orbit_coupling_included": true, "bare_ionisation_energy_eV": 5.87, "bare_electron_affinity_eV": 4.8}, "film": {"formula": "Ca3V2O8", "space_group": "C2/m", "lattice_lengths_A": [9.512, 5.483, 7.035], "face": "(201)", "cells_in_the_ending": 1, "outer_planes_before_relaxing": "O₃, O at 0.8 Å, Ca₃V₂ at 1.3 Å, O at 1.8 Å", "on_the_relaxed_bare_face": "each element's outermost atom lies at a depth of 0.0 Å for O, 1.2 Å for V and 1.2 Å for Ca", "note": "The lattice lengths are the unstrained crystal's, and the bare levels the strained film's.", "hse06_gap_eV": 5.0, "r2scan_rvv10_gap_without_spin_orbit_coupling_eV": 3.83, "spin_orbit_coupling_included": false, "bare_ionisation_energy_eV": 7.9, "bare_electron_affinity_eV": 2.89}, "fit": "1 cell of Ca₃V₂O₈(201) on 1 of Cu₂CdSnS₄(103), with [010] along [010], in 55.3 Å² and 155 atoms; the film is strained by +1.4% and −1.4% in the plane and +0.3% along its normal", "values": {"valence_offset_eV": -2.99, "conduction_offset_eV": 0.94, "work_of_separation_J_per_m2": 0.85, "shortest_distance_across_A": 2.03, "interface_dipole_eV": -0.97, "alignment": "straddling (type I), with the lower conduction edge in Cu₂CdSnS₄ and the higher valence edge in Cu₂CdSnS₄"}, "standard_errors": {}, "definitions": {"valence_offset_eV": "The film's valence edge less the substrate's.", "conduction_offset_eV": "The film's conduction edge less the substrate's.", "work_of_separation_J_per_m2": "The energy to part the interface into two relaxed slabs, with the film still strained.", "shortest_distance_across_A": "The shortest distance between an atom of the substrate and one of the film.", "interface_dipole_eV": "How far joining raises the film's levels against the substrate's, from where a common vacuum level puts them."}, "search": ["the learned potential PET-MAD, with D3's dispersion, relaxed 64 placings of 2 pairs of endings, and has a work of separation of 0.92 J/m² for this one", "Cu₂CdSnS₄ ends, before relaxing and in one cell of its face, in S, Sn at 0.5 Å, CuS at 1.2 Å, S at 1.6 Å", "Ca₃V₂O₈ ends, before relaxing and in one cell of its face, in O₃, O at 0.8 Å, Ca₃V₂ at 1.3 Å, O at 1.8 Å"], "other_endings": ["in the same DFT with Cu₂CdSnS₄ ending in CuS, Cd at 0.8 Å, CuS at 1.4 Å, S at 1.7 Å, which ranks 0.11 J/m² behind: valence offset −2.64 eV, conduction offset +1.29 eV, dipole −0.46 eV and work of separation 0.73 J/m², with a bare ionisation energy of 5.71 eV for Cu₂CdSnS₄ and O–Cu nearest across (its joined cell's furthest atom, of Cu, moved 0.71 Å)"], "bonding": "shortest distance across 2.03 Å (O–Sn, the film's atom first); contacts within 1.17 times their covalent radii and 0.7 Å of both atoms' shortest: O–Sn 1.8 per nm² at 2.03 Å, Ca–S 5.4 per nm² at 2.76–3.13 Å", "structure": {"cell_A": [[5.559, 0.0, 0.0], [-2.779, 9.95, 0.0], [0.0, 0.0, 60.48]], "symbols": "Cu S Cd S Cu S Sn S Cu S Cd S Cu S Sn S Cu S Cd S Cu S Sn S Cu S Cd S Cu S Sn S Cu S Cd S Cu S Sn S Cu S Cd S Cu S Sn S Cu S Cd S Cu S Sn S Cu S Cd S Cu S Sn S O O O O V Ca Ca Ca V O O O O O O O O V Ca Ca Ca V O O O O O O O O V Ca Ca Ca V O O O O O O O O V Ca Ca Ca V O O O O O O O O Ca V Ca Ca V O O O O O O O O Ca V Ca Ca V O O O O O O O O V Ca Ca Ca V O O O O", "substrate_atoms": 64, "positions_from_the_learned_potential_A": [[-0.04, 5.87, 8.45], [1.44, 4.51, 7.75], [0.38, 2.36, 8.73], [1.76, 0.43, 8.32], [-2.44, 9.23, 9.45], [-1.64, 7.0, 9.28], [2.78, 4.88, 9.75], [4.05, 2.87, 10.31], [2.57, 1.01, 10.35], [1.38, 9.27, 10.81], [0.02, 7.17, 11.27], [1.42, 5.13, 11.78], [-0.03, 3.35, 12.0], [1.35, 1.52, 12.25], [2.78, 9.52, 12.79], [-1.44, 7.56, 13.32], [2.78, 5.71, 13.54], [4.22, 3.93, 13.81], [2.78, 1.9, 14.3], [1.44, 9.81, 14.79], [-0.0, 8.04, 15.06], [1.34, 6.18, 15.27], [-0.0, 4.23, 15.82], [1.34, 2.27, 16.36], [-0.0, 0.42, 16.57], [-1.34, 8.59, 16.84], [2.78, 6.56, 17.33], [4.22, 4.52, 17.82], [2.78, 2.74, 18.09], [4.12, 0.89, 18.31], [-0.0, 8.88, 18.85], [1.34, 6.93, 19.39], [-0.0, 5.07, 19.61], [1.44, 3.3, 19.88], [-0.0, 1.26, 20.36], [-1.34, 9.18, 20.85], [2.78, 7.4, 21.12], [-1.44, 5.55, 21.34], [2.78, 3.59, 21.88], [4.12, 1.64, 22.42], [-0.0, 9.73, 22.64], [1.44, 7.96, 22.91], [-0.0, 5.92, 23.4], [1.44, 3.89, 23.89], [-0.0, 2.11, 24.16], [1.34, 0.26, 24.37], [2.78, 8.25, 24.91], [-1.44, 6.3, 25.46], [2.78, 4.44, 25.67], [4.25, 2.68, 25.98], [2.7, 0.72, 26.49], [1.42, 8.64, 26.89], [0.08, 6.8, 27.11], [1.34, 4.94, 27.37], [-0.01, 3.02, 28.03], [1.4, 1.11, 28.63], [2.76, 9.26, 28.67], [-1.44, 7.4, 28.71], [2.8, 5.36, 29.45], [4.15, 3.34, 29.97], [3.01, 1.41, 30.25], [1.52, 9.55, 30.54], [0.05, 7.72, 30.53], [1.01, 5.64, 31.18], [2.28, 3.29, 52.73], [0.26, 0.81, 52.2], [3.07, 0.14, 52.3], [2.01, 5.94, 51.97], [1.56, 0.02, 51.52], [1.61, 8.27, 51.54], [4.08, 2.19, 51.56], [-1.33, 6.06, 51.19], [1.67, 4.28, 51.57], [-1.6, 8.26, 51.47], [2.67, 3.81, 50.21], [-0.05, 4.1, 51.23], [1.83, 0.6, 49.92], [1.89, 9.26, 49.58], [0.3, 6.97, 49.72], [3.1, 6.48, 49.25], [4.59, 2.1, 49.15], [1.51, 6.45, 48.6], [4.27, 4.34, 48.44], [-1.29, 8.55, 48.53], [1.48, 2.4, 48.53], [4.43, 0.52, 48.44], [1.14, 4.84, 48.12], [0.22, 0.35, 47.43], [3.02, 0.28, 47.49], [1.49, 7.42, 47.22], [-1.29, 5.83, 46.83], [2.85, 3.04, 46.55], [0.13, 3.01, 46.53], [-1.28, 8.43, 46.04], [4.26, 2.77, 45.6], [1.49, 0.82, 45.61], [1.48, 4.8, 45.54], [1.48, 8.78, 45.46], [-1.29, 6.83, 45.47], [4.24, 1.16, 45.04], [0.12, 6.56, 44.53], [2.84, 6.58, 44.54], [4.27, 3.75, 44.24], [1.49, 2.17, 43.85], [2.85, 9.33, 43.57], [0.13, 9.3, 43.55], [1.5, 4.77, 43.06], [-1.3, 9.06, 42.63], [1.49, 7.1, 42.64], [4.26, 1.14, 42.57], [-1.3, 5.12, 42.49], [1.49, 3.17, 42.49], [-1.32, 7.45, 42.06], [2.9, 2.9, 41.55], [0.06, 2.92, 41.56], [1.49, 0.09, 41.26], [1.49, 8.46, 40.87], [0.07, 5.67, 40.59], [2.91, 5.64, 40.58], [4.28, 1.11, 40.08], [4.27, 3.44, 39.66], [1.48, 5.39, 39.65], [-1.3, 7.43, 39.59], [1.48, 1.46, 39.51], [1.49, 9.45, 39.51], [1.46, 3.79, 39.08], [2.9, 9.19, 38.57], [0.06, 9.2, 38.58], [1.49, 6.38, 38.28], [-1.29, 4.8, 37.89], [2.78, 1.88, 37.45], [0.06, 1.99, 37.45], [-1.15, 7.46, 37.01], [-1.45, 9.8, 36.68], [4.21, 1.67, 36.51], [1.44, 3.8, 36.66], [1.3, 7.69, 36.51], [-1.31, 5.8, 36.56], [4.42, 0.02, 35.98], [0.06, 5.43, 35.63], [2.72, 5.6, 35.79], [4.16, 2.69, 35.18], [1.93, 0.77, 34.68], [2.82, 8.08, 34.29], [0.14, 7.83, 34.27], [1.33, 3.54, 34.04], [-1.36, 7.53, 33.47], [1.59, 5.88, 33.88], [1.27, 9.92, 33.61], [4.49, 3.53, 33.08], [1.54, 1.92, 33.48], [-1.59, 5.87, 33.17], [2.86, 1.87, 32.38], [0.05, 1.52, 32.78], [-1.23, 8.36, 31.96]], "relaxed_positions_A": [[-0.04, 5.87, 8.45], [1.44, 4.51, 7.75], [0.38, 2.36, 8.73], [1.76, 0.43, 8.32], [-2.44, 9.23, 9.45], [-1.64, 7.0, 9.28], [2.78, 4.88, 9.75], [4.05, 2.87, 10.31], [2.57, 1.01, 10.35], [1.38, 9.27, 10.81], [0.02, 7.17, 11.27], [1.42, 5.13, 11.78], [-0.03, 3.35, 12.0], [1.35, 1.52, 12.25], [2.78, 9.52, 12.79], [-1.44, 7.56, 13.32], [2.78, 5.71, 13.54], [4.22, 3.93, 13.81], [2.78, 1.9, 14.3], [1.44, 9.81, 14.79], [0.0, 8.04, 15.06], [1.34, 6.18, 15.27], [0.0, 4.23, 15.82], [1.34, 2.27, 16.36], [0.0, 0.42, 16.57], [-1.34, 8.59, 16.84], [2.78, 6.56, 17.33], [4.22, 4.52, 17.82], [2.78, 2.74, 18.09], [4.12, 0.89, 18.31], [0.0, 8.88, 18.85], [1.34, 6.93, 19.39], [0.0, 5.07, 19.61], [1.44, 3.3, 19.88], [0.0, 1.26, 20.36], [-1.34, 9.18, 20.85], [2.78, 7.4, 21.12], [-1.44, 5.55, 21.34], [2.78, 3.59, 21.88], [4.12, 1.64, 22.42], [0.0, 9.73, 22.64], [1.44, 7.96, 22.91], [0.0, 5.92, 23.4], [1.44, 3.89, 23.89], [0.0, 2.11, 24.16], [1.34, 0.26, 24.37], [2.78, 8.25, 24.91], [-1.44, 6.3, 25.46], [2.78, 4.44, 25.67], [4.24, 2.68, 25.97], [2.74, 0.7, 26.43], [1.4, 8.6, 26.89], [0.05, 6.77, 27.12], [1.35, 4.93, 27.4], [0.0, 3.0, 28.01], [1.34, 1.01, 28.53], [2.72, 9.16, 28.69], [-1.47, 7.32, 28.77], [2.79, 5.25, 29.48], [4.19, 3.23, 30.0], [3.1, 1.28, 29.87], [1.52, 9.52, 30.61], [0.06, 7.67, 30.55], [1.01, 5.58, 31.26], [2.29, 3.35, 52.81], [0.27, 0.87, 52.28], [3.08, 0.2, 52.38], [2.02, 6.0, 52.05], [1.57, 0.07, 51.6], [1.62, 8.33, 51.62], [4.09, 2.24, 51.65], [-1.32, 6.12, 51.28], [1.68, 4.34, 51.65], [-1.59, 8.32, 51.55], [2.68, 3.87, 50.29], [-0.04, 4.15, 51.32], [1.84, 0.65, 50.01], [1.91, 9.32, 49.66], [0.31, 7.03, 49.81], [3.11, 6.54, 49.33], [4.6, 2.16, 49.23], [1.52, 6.5, 48.68], [4.28, 4.4, 48.53], [-1.28, 8.61, 48.62], [1.5, 2.46, 48.62], [4.44, 0.58, 48.53], [1.15, 4.9, 48.21], [0.23, 0.41, 47.51], [3.03, 0.34, 47.57], [1.5, 7.47, 47.3], [-1.28, 5.89, 46.91], [2.86, 3.1, 46.63], [0.14, 3.07, 46.62], [-1.27, 8.49, 46.12], [4.27, 2.83, 45.69], [1.5, 0.87, 45.7], [1.49, 4.86, 45.63], [1.49, 8.84, 45.55], [-1.28, 6.89, 45.56], [4.25, 1.22, 45.13], [0.13, 6.62, 44.61], [2.85, 6.64, 44.63], [4.28, 3.81, 44.32], [1.5, 2.23, 43.93], [2.86, 9.39, 43.66], [0.14, 9.36, 43.64], [1.51, 4.83, 43.14], [-1.28, 9.11, 42.71], [1.5, 7.16, 42.72], [4.27, 1.2, 42.65], [-1.29, 5.18, 42.57], [1.5, 3.22, 42.58], [-1.31, 7.51, 42.15], [2.91, 2.96, 41.63], [0.07, 2.97, 41.65], [1.5, 0.15, 41.35], [1.5, 8.52, 40.96], [0.08, 5.72, 40.68], [2.92, 5.7, 40.66], [4.29, 1.17, 40.16], [4.28, 3.5, 39.74], [1.5, 5.45, 39.73], [-1.29, 7.48, 39.67], [1.49, 1.52, 39.59], [1.5, 9.51, 39.6], [1.47, 3.85, 39.17], [2.91, 9.24, 38.65], [0.07, 9.26, 38.67], [1.5, 6.44, 38.37], [-1.28, 4.85, 37.98], [2.79, 1.92, 37.54], [0.05, 2.03, 37.57], [-1.14, 7.5, 37.1], [-1.45, 9.83, 36.77], [4.22, 1.7, 36.6], [1.43, 3.81, 36.7], [1.31, 7.69, 36.52], [-1.31, 5.86, 36.64], [4.47, 0.06, 36.06], [0.09, 5.51, 35.73], [2.72, 5.65, 35.89], [4.22, 2.75, 35.3], [1.99, 0.8, 34.83], [2.86, 8.1, 34.35], [0.19, 7.85, 34.31], [1.35, 3.57, 34.19], [-1.32, 7.53, 33.53], [1.63, 5.88, 33.93], [1.33, 9.95, 33.66], [4.57, 3.53, 33.1], [1.62, 1.95, 33.62], [-1.57, 5.86, 33.28], [2.96, 1.91, 32.59], [0.15, 1.52, 32.88], [-1.22, 8.31, 32.0]], "largest_force_eV_per_A": 0.041}, "run_times": ["structure search with the learned potential PET-MAD and D3 (155 atoms): 745 s on 16 vCPUs (AMD EPYC).", "r²SCAN+rVV10 potentials and edges of a bulk crystal in our DFT code, 2 runs (8 to 13 atoms): 5 to 6 s each on 16 vCPUs (AMD EPYC).", "HSE06 band edges of a bulk crystal in our DFT code, 2 runs (8 to 13 atoms): 10 s each on 16 vCPUs (AMD EPYC).", "r²SCAN+rVV10 relaxation of a slab in our DFT code, 5 runs (64 to 155 atoms): 76 to 1,279 s each on 16 vCPUs (AMD EPYC, Intel Xeon).", "r²SCAN+rVV10 single point of a slab in our DFT code, 5 runs (64 to 155 atoms): 33 to 430 s each on 16 vCPUs (AMD EPYC, Intel Xeon)."]}